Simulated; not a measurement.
{"subject": "a clean grain boundary", "material": "RuAl (CsCl type)", "boundary": "Σ9 (221)[1-10] symmetric tilt boundary", "method": "Plane-wave PAW DFT in our DFT code, at 0 K, without vibrations or spin–orbit coupling. The cell is a periodic bicrystal of 48 atoms, with two equivalent boundaries about 12 Å apart. r²SCAN relaxed its atoms (to 0.01 eV/Å, from a shaken start in place of the program's test for saddles) and its third vector, with the other two held at r²SCAN's bulk lattice. The boundary's energy is the bicrystal's excess over the perfect crystal, on the same k-points in the plane. The work of separation is the energy to part one boundary into two faces in the same repeat, so it has no plastic work and no larger reconstruction. The faces are as the cut leaves them, and may keep part of the boundary. r²SCAN relaxed the faces on a coarser mesh, and their energy is on the bicrystal's. The values in PBEsol and RPBE are single points on r²SCAN's structures, scaled evenly to each method's own bulk volume. The bicrystal's mesh has 120 k-points, a Gaussian smearing of 0.15 eV is extrapolated to none, and the smooth cutoff's middle is 450 eV in r²SCAN, 450 eV in PBEsol and 450 eV in RPBE. The search for lower electronic states was on for these energies.", "search": "Potentials only proposed the structures. 1,009 trials, many with annealing, varied the grains' slide and the boundary's number of atoms, in repeats of up to 3 coincidence cells, at the crystal's own composition. Most ran on the learned potential NEP89, and the learned potential PET-MAD ranked the best. The first two searches, which were independent, ended on the same energy. r²SCAN relaxed 3 candidates, and this is the lowest that ended soundly, or the simplest within 0.003 J/m² plus 0.7% of it. The cut is the weakest that the potential found among 33 flat and wavy ones.", "lab_check": "Our energies of conducting compounds' boundaries have no lab check, as we found no usable measurement.", "our_tests": "These are of samples from all our crystals. Of 62 boundaries searched again, about three times as long and from other seeds, 4 fell by 3 to 5% in energy and no other by over 1%. In 30, grains 1.7 times as thick changed the energy by 1.3% on average (at most 6.5%), and the excess volume by 0.03 Å (10% of its mean). Relaxing 13 again, with no symmetry and the program's own tolerances and test for saddles, left 12 within 0.5%, while one grain of the other transformed. On six, VASP's r²SCAN was within 3% of our DFT code's in the work of separation, and in the energy within 4%, or 0.003 J/m² for a twin of 0.02.", "doubts": ["Its work of separation is an upper bound, as a larger repeat or a further search may find a weaker cut."], "geometry": {"relation": "The upper grain is the lower one turned by 180° about the boundary's normal.", "disorientation_deg": 38.9, "lower_grain's_directions": {"x": "[1-10]", "y": "[11-4]"}, "r²SCAN_lattice_constants_A": [2.983, 2.983, 2.983], "in_series": ["symmetric tilt about [1-10], at 141.1° (the tilt angle, which is 0° on (001))", "the misorientation of the (114) twin, on other planes through [1-10], at 90.0° (the plane's inclination to (114))"]}, "boundary_energy_J_m2": {"r²SCAN": 1.582, "PBEsol": 1.556, "RPBE": 1.392}, "work_of_separation_J_m2": {"r²SCAN": 3.98, "PBEsol": 4.38, "RPBE": 3.46}, "agreement": "The methods agree on the sign of the boundary's energy, and span 12% of r²SCAN's value. The methods agree on the sign of the work of separation, and span 23% of r²SCAN's value.", "r²SCAN_form": {"about": "A bond joins unlike atoms within 3.23 Å, so any between like atoms go uncounted. An atom is disturbed if its nearest shells, of twelve or more atoms, lie, as a root mean square, over a tenth of the shortest bond from their places in either grain. A hole's radius is the distance from its middle to the nearest nucleus. Counts are for one boundary.", "excess_volume_A3_per_A2": 0.28, "repeat_in_coincidence_cells": 1, "repeat's_area_A2": 26.7, "the_boundary's_plane_is": "a mirror", "disturbed_atoms_per_nm2": 41.2, "net_bonds_missing_per_nm2": 7.5, "bonds_cut_in_separation_per_nm2": 30.0, "shortest_distances_A": {"bicrystal": {"Al–Al": 2.75, "Al–Ru": 2.34, "Ru–Ru": 2.53}, "bulk": {"Al–Al": 2.98, "Al–Ru": 2.58, "Ru–Ru": 2.98}}, "roomiest_hole's_radius_A": {"bicrystal": 2.03, "bulk": 1.67}}, "r²SCAN_sites": {"about": "The 9 most disturbed of the boundary's unlike sites, and then the bulk's.", "columns": ["element", "height_over_the_boundary_A", "in_each_repeat", "bonds", "shortest_bond_A", "mean_bond_A", "voronoi_volume_A3", "bader_charge_e"], "rows": [["Al", 0.0, 1, 6, 2.34, 2.48, 12.7, 2.09], ["Al", 0.0, 1, 10, 2.53, 2.82, 16.3, 1.74], ["Ru", 0.0, 1, 8, 2.53, 2.62, 14.1, -2.24], ["Ru", 1.27, 2, 7, 2.5, 2.64, 13.8, -1.68], ["Al", 1.67, 2, 7, 2.52, 2.6, 14.1, 2.06], ["Al", 2.65, 2, 8, 2.5, 2.57, 13.3, 2.07], ["Ru", 2.94, 2, 8, 2.52, 2.68, 14.0, -1.63], ["Ru", 2.19, 2, 8, 2.34, 2.58, 13.3, -2.41], ["Al", 3.68, 2, 8, 2.52, 2.58, 13.3, 2.1], ["Ru", "bulk", null, 8, 2.58, 2.58, 13.3, -2.12], ["Al", "bulk", null, 8, 2.58, 2.58, 13.3, 2.12]]}, "r²SCAN_other_forms": [{"repeat_in_coincidence_cells": 2, "boundary_energy_J_m2": 1.59, "excess_volume_A3_per_A2": 0.36}, {"repeat_in_coincidence_cells": 1, "boundary_energy_J_m2": 1.652, "excess_volume_A3_per_A2": 0.25}], "r²SCAN_structure": {"about": "The relaxed bicrystal, in Cartesian Å. One boundary lies at z = 12.21, and the other at about 0.", "cell": [[4.219, 0.0, 0.0], [2.109, 6.328, 0.0], [0.0, 0.0, 24.43]], "atoms": ["Al 4.22 2.82 0.00", "Al 4.22 5.72 0.00", "Ru 2.11 4.21 0.00", "Ru 2.11 1.55 1.27", "Al 2.11 6.27 1.67", "Ru 4.22 4.91 2.19", "Al 2.11 3.62 2.65", "Ru 4.22 2.12 2.94", "Al 2.11 0.68 3.68", "Ru 2.11 5.64 4.17", "Al 4.22 4.19 4.64", "Ru 2.11 2.82 5.09", "Al 4.22 1.45 5.55", "Ru 2.11 0.00 6.11", "Al 2.11 4.88 6.66", "Ru 4.22 3.51 7.12", "Al 2.11 2.14 7.57", "Ru 4.22 0.69 8.05", "Al 4.22 5.64 8.53", "Ru 2.11 4.21 9.28", "Al 4.22 2.71 9.56", "Ru 2.11 1.42 10.03", "Al 4.22 0.06 10.54", "Ru 4.22 4.78 10.95", "Al 2.11 3.51 12.21", "Al 2.11 0.60 12.21", "Ru 4.22 2.11 12.21", "Ru 4.22 4.78 13.48", "Al 4.22 0.06 13.88", "Ru 2.11 1.42 14.40", "Al 4.22 2.71 14.87", "Ru 2.11 4.21 15.15", "Al 4.22 5.64 15.90", "Ru 4.22 0.69 16.38", "Al 2.11 2.14 16.86", "Ru 4.22 3.51 17.31", "Al 2.11 4.88 17.77", "Ru 2.11 0.00 18.32", "Al 4.22 1.45 18.88", "Ru 2.11 2.82 19.34", "Al 4.22 4.19 19.78", "Ru 2.11 5.64 20.26", "Al 2.11 0.68 20.75", "Ru 4.22 2.12 21.49", "Al 2.11 3.62 21.78", "Ru 4.22 4.91 22.24", "Al 2.11 6.27 22.76", "Ru 2.11 1.55 23.16"]}, "notes_on_the_results": {"doubts": ["In r²SCAN, PBEsol and RPBE the cleaved cell is spin-polarised."]}, "run_times": ["search for the boundary's low forms, on the learned potential NEP89 (in LAMMPS) and the learned potential PET-MAD, 2 runs: 414 to 582 s each on 16 vCPUs (AMD EPYC, Intel Xeon).", "r²SCAN relaxation of the bulk, in our DFT code (2 atoms): 21 s on 16 vCPUs (AMD EPYC).", "r²SCAN relaxation of one form of the boundary, with single points of it and of the perfect crystal, in our DFT code, 3 runs (48 to 100 atoms): 66 to 197 s each on 16 vCPUs (AMD EPYC).", "choice of the supercell (144 atoms): 2 s on 16 vCPUs (AMD EPYC).", "r²SCAN relaxation of the boundary's supercell, in our DFT code, 2 runs (144 atoms): 36 to 87 s each on 16 vCPUs (AMD EPYC).", "search for the weakest cut, on the learned potential PET-MAD (48 atoms): 35 s on 16 vCPUs (Intel Xeon).", "r²SCAN relaxation and single point of the cleaved cell, in our DFT code (48 atoms): 745 s on 16 vCPUs (AMD EPYC).", "r²SCAN single points of the bicrystal and the perfect crystal, in our DFT code, 2 runs (48 atoms): 244 to 257 s each on 16 vCPUs (AMD EPYC).", "PBEsol relaxation of the bulk, in our DFT code (2 atoms): 11 s on 16 vCPUs (AMD EPYC).", "PBEsol single points of the bicrystal and the perfect crystal, in our DFT code (48 atoms): 121 s on 16 vCPUs (AMD EPYC).", "PBEsol single point of the cleaved cell, in our DFT code (48 atoms): 113 s on 16 vCPUs (AMD EPYC).", "RPBE relaxation of the bulk, in our DFT code (2 atoms): 16 s on 16 vCPUs (AMD EPYC).", "RPBE single points of the bicrystal and the perfect crystal, in our DFT code (24 atoms): 113 s on 16 vCPUs (AMD EPYC).", "RPBE single point of the cleaved cell, in our DFT code (48 atoms): 150 s on 16 vCPUs (AMD EPYC).", "r²SCAN single points of the bicrystal and the perfect crystal, in our DFT code (100 atoms): 422 s on 32 vCPUs (AMD EPYC)."]}